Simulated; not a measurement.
{"what": "One Ne atom of 25 eV hits fluorinated monoclinic HfO₂(-111), with 18.3 F per nm², along the normal, as an ion from a plasma would", "aimed_at": "point 1 of an evenly scattered sequence", "series": "Other records change one of the energy, the projectile, the angle, the aim and the surface.", "method": "Born–Oppenheimer dynamics on r²SCAN forces from plane-wave PAW DFT in VASP, at a cutoff of 400 eV, with the PAW files F_GW_new, Hf_sv_GW, O_GW_new and Ne_GW, the Γ point, Gaussian smearing of 0.08 eV and no dipole correction. Our script moved the atoms by velocity Verlet, with a varying time step. The slab was relaxed in r²SCAN, to forces of 0.04 eV/Å, and starts at rest, with no thermal or zero-point motion. The Ne arrives as a neutral atom with 25 eV far from the surface, and stands for an ion that has been neutralised on its way in. The atoms at the slab's back are on weak springs, with friction and a mass of at least 16 daltons, so that they take up the shock as a deep solid would. Atoms over 4.6 Å to the side of the first contact have a weaker friction, which takes up what would have spread sideways, unless the projectile has touched them or they're off their sites. Spin-polarised states are tried as atoms come loose. They're also tried every 70 steps while a bond is broken. If a trial's state is lower, and the atom or group that gains the moment is loose, that gets the difference back as motion, having been pulled back by too high a state. Otherwise the difference is lost. Whatever comes clear of the slab is taken out of the cell, and its energy is corrected for the rest of its way by calculating it and the slab apart. The run ends 60 fs after the last atom had 1 eV or was on its way out, or at a limit of time or steps. It goes on for up to 510 fs after the hardest collision while a halogen, or a projectile heavier than He, is driven in and most of the energy is potential, since it may then rebound. If a bond has changed, an atom other than H is over 2 Å from its place, or the slab has gained or lost an atom, it's then relaxed with its back held, which is a sudden quench.", "surface": "The slab was cut from the bulk crystal, with 3 trilayers, of which the lowest is held. Some of the top layer's O were each exchanged for two F, at places that were sought with the learned potential PET-MAD and ranked in r²SCAN+rVV10. That layer is an oxyfluoride, with about a quarter of the F below the surface. Its back has the same ending, which is held too. The cell is Hf₃₆O₄₈F₄₈, over 131 Å², and 10.8 Å thick. Here only 45 atoms count as its back, and the rest are free.", "known_errors": "This is one trajectory, and no yield or mean. The first collision changes smoothly with the aim and the energy, but what leaves and what damage stays can change wholly with a shift of a few tenths of an Å, as a real surface's vibrations would bring. The surface is undamaged, where one under a plasma is soon disordered. The electrons stay in their ground state, so an ion's neutralisation energy and any heating of the electrons are left out. Along the part of its path that lies no more than 1 Å outside the slab, Lindhard and Scharff's formula puts the projectile's loss to them at 2.3 eV (9% of its energy), which is only a rough guide for so slow an atom, and ignores the slab's gap, which should lessen it. The usual cells' sizes and frictions were tested with the learned potential NEP89 and a ZBL repulsion, on 780 impacts of Ar at 25 to 75 eV on 13 surfaces, against cells of about 800 to 1,500 atoms, which for the amorphous ones were wider but no deeper. The projectile's fate was the same in 97%, and the energy that it kept differed by a mean 0.4% of the impact's. Where either cell lost an atom off its top, both lost as many in about 70%. The counts of broken bonds differed by 28% of their mean. This sort of impact hasn't been checked against measurements.", "depths": "Depths count down from the host's top, which is the highest atom of its own elements in the slab at rest, outside any loose molecule, and are negative above that. Bonds are judged by distance.", "first_atoms_near_the_line_of_flight_in_r²SCAN": [{"atom": "F", "depth_Å": -0.96, "off_the_line_by_Å": 1.14, "bonded_to": "2 Hf", "its_shortest_bond_Å": 2.0, "Bader_charge_e": -0.71}, {"atom": "Hf", "depth_Å": 0.48, "off_the_line_by_Å": 1.3, "bonded_to": "3 O and 4 F", "its_shortest_bond_Å": 1.96, "Bader_charge_e": 2.69}, {"atom": "O", "depth_Å": 0.09, "off_the_line_by_Å": 1.92, "bonded_to": "3 Hf", "its_shortest_bond_Å": 1.96, "Bader_charge_e": -1.25}, {"atom": "F", "depth_Å": 1.08, "off_the_line_by_Å": 0.93, "bonded_to": "3 Hf", "its_shortest_bond_Å": 2.13, "Bader_charge_e": -0.78}], "outcome_in_r²SCAN": "The Ne hasn't left by the end, when it's 1.8 Å beneath the host's top, with 0.5 eV of kinetic energy. Once relaxed it lies 2.1 Å beneath the host's top, 2.16 Å from the nearest F. Nothing leaves within 242 fs. Once relaxed, atoms of the slab that have moved by over 1 Å: 2 F (the deepest began 1.1 Å beneath the host's top). The furthest move is 1.38 Å. Bonds between its remaining atoms that are broken: 2 Hf–F. New ones: 1 Hf–F (2.36 Å).", "the_trajectory_in_r²SCAN": {"fs": 242, "steps": 109, "the_projectile's_greatest_depth_Å": 2.4, "its_closest_approaches_Å": {"F": 1.48, "Hf": 1.86, "O": 1.61}, "greatest_kinetic_energy_of_one_of_the_slab's_atoms_eV": {"O": {"in_the_trajectory": 3.44, "from_a_head-on_collision_of_two_free_atoms": 24.67}, "Hf": {"in_the_trajectory": 1.45, "from_a_head-on_collision_of_two_free_atoms": 9.13}, "F": {"in_the_trajectory": 5.14, "from_a_head-on_collision_of_two_free_atoms": 24.98}}, "where_the_energy_is_at_the_end_eV": {"the_motion_of_all_that_left": 0.0, "the_motion_of_all_that_stayed": 9.71, "potential_energy": 11.26, "taken_up_by_friction": 4.35, "lost_by_the_total's_error": -0.32}, "some_steps": {"columns": ["fs", "the projectile's depth, Å", "its kinetic energy, eV", "its nearest atom, Å", "the slab's kinetic energy, eV", "the potential energy, eV"], "rows": [[0.8, -3.5, 25.0, "F 2.79", 0.0, 0.0], [5.0, -2.85, 24.82, "F 2.21", 0.0, 0.16], [9.3, -2.2, 22.97, "F 1.71", 0.06, 1.93], [13.9, -1.57, 17.39, "F 1.48", 2.03, 5.6], [19.1, -0.98, 15.74, "F 1.87", 5.23, 3.99], [24.7, -0.42, 10.71, "O 1.67", 4.37, 9.93], [31.8, 0.12, 6.85, "F 1.84", 6.94, 11.16], [65.4, 1.11, 1.05, "Hf 1.87", 8.04, 15.77], [107.3, 2.19, 0.52, "O 2.14", 8.84, 14.76], [149.0, 2.33, 0.08, "F 2.03", 8.57, 14.59], [223.6, 1.81, 0.65, "Hf 2.13", 7.74, 13.02]]}}, "the_hardest_collision": {"about": "The step with the greatest force on the projectile, before anything had left. Its potential energy counts from the slab at rest and the projectile far away, and is a single point in each method on r²SCAN's structures.", "fs": 13.9, "depth_Å": -1.57, "nearest_atom": "F", "distance_Å": 1.48, "r²SCAN_force_eV_per_Å": 22.3, "the_projectile's_kinetic_energy_eV": 17.39, "potential_energy_eV": {"r²SCAN": 5.6, "r²SCAN+rVV10": 5.5, "PBEsol": 5.42, "RPBE": 6.13}, "the_methods'_spread": "0.71 eV, which is 3% of the impact's energy"}, "afterwards": {"about": "The slab was relaxed in r²SCAN to forces of 0.03 eV/Å, which can leave a few tenths of an eV of strain. The lasting energy is that of this slab over the untouched slab's and the free projectile's. The other methods' are single points on r²SCAN's structures.", "lasting_energy_eV (negative is downhill)": {"r²SCAN": 2.74, "r²SCAN+rVV10": 2.65, "PBEsol": 2.72, "RPBE": 3.14}, "methods_on_its_sign": "they agree", "starting_places_with_no_like_atom_within_1_Å": "2 F", "the_projectile's_place": "0.47 0.27 -2.09", "the_furthest_moves_of_over_1_Å": ["F from 0.22 -1.12 0.96 to -0.88 -0.79 1.71", "F from 0.90 -0.24 -1.08 to 0.92 -0.37 -0.08"]}, "starting_structure": {"about": "36 atoms at and beneath the first contact, relaxed in r²SCAN. All places are in Cartesian Å, with x and y from the aim, and z from the host's top. The line of flight crosses x = y = 0 at z = 3.78.", "cell": [[11.87, 0.0, 0.0], [-4.945, 11.033, 0.0], [0.0, 0.0, 24.8]], "r²SCAN_gap_on_these_k-points_eV": 5.22, "atoms": ["F -0.35 3.53 1.78", "F -1.01 -3.82 1.78", "F 1.84 -3.21 1.19", "F -3.76 0.47 1.19", "F 0.22 -1.12 0.96", "F 2.80 -0.61 0.89", "F -2.80 3.07 0.89", "F 1.07 1.84 0.64", "F -2.29 -2.15 0.33", "F 3.97 1.53 0.33", "Hf -0.69 3.01 0.00", "Hf -1.35 -4.34 0.00", "O -1.52 1.18 -0.09", "Hf 1.99 -2.06 -0.30", "Hf -3.61 1.62 -0.29", "Hf -1.10 -0.69 -0.48", "F -0.04 -2.76 -0.73", "F 0.62 4.60 -0.72", "Hf 2.21 1.47 -0.98", "Hf -4.06 -2.20 -0.98", "F 0.90 -0.24 -1.08", "O -3.17 -0.35 -1.21", "O 3.09 3.33 -1.21", "O 2.43 -4.02 -1.21", "O 3.35 -0.26 -1.43", "O -2.25 3.42 -1.43", "O 0.46 2.26 -1.71", "O -1.10 -1.10 -2.42", "O 1.71 -2.06 -2.73", "O 2.50 1.56 -3.08", "Hf -2.79 -0.16 -3.35", "O -1.51 1.39 -3.54", "Hf 2.99 -0.50 -3.55", "Hf 0.44 2.02 -3.77", "Hf -0.03 -2.00 -3.97", "O 0.94 -0.04 -4.25"]}, "run_times": ["r²SCAN relaxation in VASP (132 atoms): 1,731 s on 32 vCPUs (AMD EPYC).", "single points of a free atom or molecule in VASP, in several spin states (r²SCAN) (1 atoms): 35 s on 16 vCPUs (AMD EPYC).", "a leg of a r²SCAN trajectory in VASP, 2 runs (133 atoms): 3,465 to 7,804 s each on 32 vCPUs (AMD EPYC, Intel Xeon).", "r²SCAN relaxation in VASP, after an impact (133 atoms): 3,809 s on 32 vCPUs (AMD EPYC).", "single points in VASP (r²SCAN, r²SCAN+rVV10, PBEsol, RPBE), 3 runs (132 to 133 atoms): 346 to 810 s each on 32 vCPUs (AMD EPYC).", "single points of a free atom or molecule in VASP, in several spin states (r²SCAN, r²SCAN+rVV10, PBEsol, RPBE) (1 atoms): 72 s on 16 vCPUs (AMD EPYC).", "r²SCAN single point in VASP, with Bader's charges by critic2 (132 atoms): 262 s on 32 vCPUs (AMD EPYC)."]}